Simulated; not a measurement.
{"material": "Fd-3m Ca₂Ta₂O₇(110) on Pm-3m CsAu(110)", "family": "junctions of semiconductors and insulators", "design": {"substrate": "CsAu", "film": "Ca2Ta2O7", "fit": 1}, "method": "One abrupt interface between two stoichiometric slabs in vacuum, at 0 K, with the film strained to the substrate. Indices are on the axes of each space group's standard setting. Each crystal was relaxed beforehand in r²SCAN+rVV10 in VASP. The learned potential PET-MAD ranked its faces and endings, and with D3 chose the arrangement, and but for magnetic metals and some other magnets set the film's thinning and inner displacements and each slab's far face, which DFT holds as they are. r²SCAN+rVV10 in our DFT code (PAW, 480 eV, dipole correction) relaxed up to 6 Å on each side of the interface, and the same atoms of each slab alone, for up to three pairs of endings. The values are those of the pair with the highest work of separation less the cost of its two cuts, which is the potential's less what the bare slabs gain in DFT. Band edges are those of the unstrained bulk crystals in HSE06, plus any spin–orbit shift from r²SCAN in VASP, lined up by the atoms' potentials in each slab's middle, and followed to the interface along any field there.", "check_against_measurements": {"summary": "The valence offsets were compared with published measurements on 103 pairs, whatever face was measured, and the conduction offsets on 40, many of them derived from measured gaps. They were 0.91 and 0.93 eV off (root mean square). Half of the valence offsets were within 0.38 eV, but 19 missed by over 1 eV, and the worst by 3.9 eV. Sorted afterwards, those with a face that is said to be made neutral by a partly filled plane, or with a warning of a field, did no better than predicting no change, and those with a gap of over 6 eV were about 1.2 eV off. The work and the dipole are unchecked. About a fifth of the library was added after this comparison: most of its magnets, ordered alloys and semimetals, every crystal of over 24 atoms, and those with Pr, Nd or a noble gas.", "properties": {"valence offset": {"bar": "missed, with a mean error in a change of 0.92 eV, against a bar of 0.35 and 1.76 for predicting no change", "least_change_taken_as_resolved": "0.95 eV"}, "conduction offset": {"bar": "missed, with a mean error in a change of 0.70 eV, against a bar of 0.35 and 1.42 for predicting no change", "least_change_taken_as_resolved": "0.95 eV"}}}, "known_limit": "Our DFT code often warns that a k-mesh, which is shifted off Γ, lacks the crystal's symmetry. For 107 bulk crystals with that warning, the HSE06 gaps were within 0.1 eV of VASP's. Its effect on the slabs is untested.", "warnings": ["Nothing tests how far the two crystals would react in time, or whether this interface could be grown. Other faces, endings or oxygen contents can give very different values."], "caution": "Some of these results are doubtful; see the notes after them.", "substrate": {"formula": "CsAu", "space_group": "Pm-3m", "lattice_lengths_A": [4.21, 4.21, 4.21], "face": "(110)", "cells_in_the_ending": 1, "outer_planes_before_relaxing": "CsAu, CsAu at 3.0 Å", "on_the_relaxed_bare_face": "each element's outermost atom lies at a depth of 0.0 Å for Cs and 0.2 Å for Au", "hse06_gap_eV": 1.07, "r2scan_rvv10_gap_without_spin_orbit_coupling_eV": 1.21, "spin_orbit_coupling_included": true, "bare_ionisation_energy_eV": 3.42, "bare_electron_affinity_eV": 2.35}, "film": {"formula": "Ca2Ta2O7", "space_group": "Fd-3m", "lattice_lengths_A": [10.412, 10.412, 10.412], "face": "(110)", "cells_in_the_ending": 1, "outer_planes_before_relaxing": "O₂, CaTa at 0.4 Å, O₂ at 0.8 Å, Ca₂Ta₂O₆ at 2.3 Å (the cut goes through a plane of O₄, and leaves it partly filled, with O₂)", "on_the_relaxed_bare_face": "each element's outermost atom lies at a depth of 0.0 Å for O, 0.5 Å for Ca and 0.5 Å for Ta", "note": "The lattice lengths are the unstrained crystal's, and the bare levels the strained film's.", "hse06_gap_eV": 3.71, "r2scan_rvv10_gap_without_spin_orbit_coupling_eV": 2.78, "spin_orbit_coupling_included": true, "bare_ionisation_energy_eV": 6.12, "bare_electron_affinity_eV": 2.41}, "fit": "1 cell of Ca₂Ta₂O₇(110) on 3 of CsAu(110), with [1-10] along [1-11], in 75.2 Å² and 158 atoms; the film is strained by −1.0% and −1.0% in the plane and +0.7% along its normal", "values": {"valence_offset_eV": -1.59, "conduction_offset_eV": 1.05, "work_of_separation_J_per_m2": 0.71, "shortest_distance_across_A": 2.6, "interface_dipole_eV": 1.11, "alignment": "straddling (type I), with the lower conduction edge in CsAu and the higher valence edge in CsAu"}, "standard_errors": {}, "definitions": {"valence_offset_eV": "The film's valence edge less the substrate's.", "conduction_offset_eV": "The film's conduction edge less the substrate's.", "work_of_separation_J_per_m2": "The energy to part the interface into two relaxed slabs, with the film still strained.", "shortest_distance_across_A": "The shortest distance between an atom of the substrate and one of the film.", "interface_dipole_eV": "How far joining raises the film's levels against the substrate's, from where a common vacuum level puts them."}, "search": ["the learned potential PET-MAD, with D3's dispersion, relaxed 32 placings, and has a work of separation of 0.69 J/m² for this one", "CsAu ends, before relaxing and in one cell of its face, in CsAu, CsAu at 3.0 Å", "Ca₂Ta₂O₇ ends, before relaxing and in one cell of its face, in O₂, CaTa at 0.4 Å, O₂ at 0.8 Å, Ca₂Ta₂O₆ at 2.3 Å (the cut goes through a plane of O₄, and leaves it partly filled, with O₂)"], "other_endings": [], "bonding": "shortest distance across 2.60 Å (O–Cs, the film's atom first); contacts within 1.17 times their covalent radii and 0.7 Å of both atoms' shortest: O–Cs 8.0 per nm² at 2.60–3.15 Å, Ta–Au 2.7 per nm² at 2.70–2.99 Å, Ca–Au 1.3 per nm² at 3.03 Å, Ca–Cs 1.3 per nm² at 3.52 Å", "structure": {"cell_A": [[4.21, 5.953, 0.0], [-8.42, 5.953, 0.0], [0.0, 0.0, 56.0]], "symbols": "Cs Au Cs Au Cs Au Cs Au Cs Au Cs Au Cs Au Cs Au Cs Au Cs Au Cs Au Cs Au Cs Au Cs Au Cs Au Cs Au Cs Au Cs Au Cs Au Cs Au Cs Au Cs Au Cs Au Cs Au O O Ca Ta O O Ca Ca Ta Ta O O O O O O O O O O Ca Ca Ta Ta O O O O Ca Ca Ta Ta O O O O O O O O O O Ca Ca Ta Ta O O O O Ca Ca Ta Ta O O O O O O O O O O Ca Ca Ta Ta O O O O Ca Ca Ta Ta O O O O O O O O O O Ca Ca Ta Ta O O O O Ca Ca Ta Ta O O O O O O O O Ca Ta O O", "substrate_atoms": 48, "positions_from_the_learned_potential_A": [[-4.21, 8.93, 6.95], [-2.11, 5.95, 7.13], [-4.21, 5.95, 10.0], [-2.11, 8.93, 9.9], [-4.21, 8.93, 12.92], [-2.1, 5.95, 12.92], [-4.21, 5.95, 15.9], [-2.1, 8.93, 15.9], [-4.21, 8.93, 18.88], [-2.1, 5.95, 18.88], [-4.21, 5.95, 21.85], [-2.1, 8.93, 21.85], [-4.19, 8.91, 24.99], [-2.17, 5.88, 25.06], [-5.21, 6.05, 28.09], [-1.34, 7.05, 27.48], [0.0, 2.98, 6.95], [-6.32, 5.95, 7.13], [-0.0, 0.0, 10.0], [2.1, 2.98, 9.9], [0.0, 2.98, 12.92], [-6.31, 5.95, 12.92], [0.0, 0.0, 15.9], [2.1, 2.98, 15.9], [0.0, 2.98, 18.88], [-6.31, 5.95, 18.88], [0.0, 0.0, 21.85], [2.1, 2.98, 21.85], [0.03, 2.97, 24.75], [-6.36, 5.94, 24.76], [-4.52, 9.81, 29.59], [0.7, 3.05, 28.12], [-4.21, 2.98, 6.95], [2.1, 5.95, 7.13], [-0.0, 5.95, 10.0], [-2.11, 2.98, 9.9], [-4.21, 2.98, 12.92], [2.1, 5.95, 12.92], [0.0, 5.95, 15.9], [-2.1, 2.98, 15.9], [-4.21, 2.98, 18.88], [2.1, 5.95, 18.88], [0.0, 5.95, 21.85], [-2.1, 2.98, 21.85], [-4.17, 2.98, 24.82], [2.15, 5.93, 24.63], [1.98, 6.64, 28.04], [-1.75, 4.29, 27.44], [-2.76, 6.93, 49.05], [-1.03, 9.38, 49.05], [-3.07, 4.52, 48.58], [-1.12, 7.61, 48.55], [0.98, 7.8, 48.31], [-0.59, 5.57, 48.31], [-6.24, 4.59, 46.95], [-4.19, 7.49, 46.95], [-2.15, 1.54, 46.77], [0.05, 4.65, 46.77], [-3.99, 5.17, 46.79], [-3.93, 9.59, 46.61], [1.76, 5.58, 46.9], [-1.18, 3.18, 47.23], [-1.52, 7.89, 46.75], [-6.53, 6.97, 46.8], [0.92, 7.97, 45.38], [-0.7, 1.09, 45.54], [0.96, 3.43, 45.55], [-0.78, 5.56, 45.39], [-5.14, 10.45, 45.02], [-3.2, 4.61, 44.82], [-1.05, 7.56, 44.88], [-7.22, 7.45, 45.16], [-2.83, 7.04, 44.52], [-5.4, 7.9, 44.51], [-7.03, 5.59, 44.51], [-1.16, 9.4, 44.52], [0.06, 4.54, 43.11], [-2.04, 1.56, 43.11], [-4.15, 7.51, 43.11], [-6.25, 4.54, 43.1], [2.18, 5.28, 43.11], [-2.05, 3.8, 43.11], [-4.61, 5.61, 43.1], [-3.68, 9.42, 43.11], [0.54, 1.97, 43.11], [-0.42, 7.1, 43.11], [-5.43, 7.93, 41.68], [-2.86, 7.1, 41.68], [-1.23, 9.41, 41.67], [-7.07, 5.61, 41.68], [-3.1, 4.54, 41.25], [-5.2, 10.49, 41.25], [-7.31, 7.51, 41.25], [-0.99, 7.51, 41.25], [-0.76, 1.14, 40.83], [0.88, 7.92, 40.84], [-0.75, 5.61, 40.83], [0.88, 3.46, 40.83], [-6.25, 4.54, 39.4], [-4.14, 7.51, 39.4], [-2.04, 1.56, 39.4], [0.06, 4.54, 39.4], [-4.14, 5.28, 39.4], [-4.16, 9.75, 39.4], [1.7, 5.61, 39.4], [-1.58, 3.46, 39.4], [-1.56, 7.92, 39.4], [-6.73, 7.1, 39.4], [0.88, 7.93, 37.97], [-0.76, 1.15, 37.97], [0.88, 3.46, 37.97], [-0.75, 5.61, 37.97], [-5.2, 10.49, 37.55], [-3.09, 4.53, 37.55], [-0.99, 7.51, 37.55], [-7.3, 7.51, 37.55], [-2.86, 7.1, 37.13], [-5.43, 7.92, 37.13], [-7.07, 5.61, 37.13], [-1.23, 9.41, 37.13], [0.15, 4.44, 35.78], [-1.93, 1.52, 35.79], [-4.19, 7.52, 35.74], [-6.28, 4.57, 35.74], [2.23, 5.23, 35.64], [-1.98, 3.75, 35.76], [-4.58, 5.59, 35.72], [-3.64, 9.38, 35.69], [0.6, 1.93, 35.65], [-0.35, 7.06, 35.7], [-5.39, 7.89, 34.28], [-2.81, 7.03, 34.32], [-1.16, 9.39, 34.32], [-7.04, 5.58, 34.28], [-3.13, 4.55, 34.09], [-5.14, 10.45, 33.76], [-7.19, 7.43, 33.56], [-1.03, 7.54, 33.94], [-0.65, 1.05, 33.11], [0.98, 7.96, 33.49], [-0.71, 5.51, 33.47], [1.03, 3.39, 33.11], [-6.09, 4.47, 32.16], [-4.04, 7.36, 32.21], [-2.21, 1.58, 32.02], [0.03, 4.68, 32.0], [-3.88, 5.08, 32.1], [-3.92, 9.58, 32.16], [1.74, 5.61, 31.72], [-1.21, 3.21, 31.57], [-1.43, 7.84, 32.09], [-6.41, 6.87, 31.99], [0.87, 7.93, 30.52], [-0.78, 5.67, 30.6], [-2.9, 4.44, 30.32], [-1.3, 7.71, 30.08], [-3.07, 7.19, 30.01], [-1.34, 9.55, 29.91]], "relaxed_positions_A": [[-4.21, 8.93, 6.95], [-2.11, 5.95, 7.13], [-4.21, 5.95, 10.0], [-2.11, 8.93, 9.9], [-4.21, 8.93, 12.92], [-2.1, 5.95, 12.92], [-4.21, 5.95, 15.9], [-2.1, 8.93, 15.9], [-4.21, 8.93, 18.88], [-2.1, 5.95, 18.88], [-4.21, 5.95, 21.85], [-2.1, 8.93, 21.85], [-4.14, 8.85, 24.8], [-2.17, 5.86, 24.93], [-5.31, 6.07, 28.07], [-1.46, 6.97, 27.34], [0.0, 2.98, 6.95], [-6.32, 5.95, 7.13], [-0.0, 0.0, 10.0], [2.1, 2.98, 9.9], [0.0, 2.98, 12.92], [-6.31, 5.95, 12.92], [0.0, 0.0, 15.9], [2.1, 2.98, 15.9], [0.0, 2.98, 18.88], [-6.31, 5.95, 18.88], [0.0, 0.0, 21.85], [2.1, 2.98, 21.85], [0.07, 3.01, 24.95], [-6.41, 5.93, 24.77], [-4.54, 9.95, 29.44], [0.25, 3.32, 28.96], [-4.21, 2.98, 6.95], [2.1, 5.95, 7.13], [-0.0, 5.95, 10.0], [-2.11, 2.98, 9.9], [-4.21, 2.98, 12.92], [2.1, 5.95, 12.92], [0.0, 5.95, 15.9], [-2.1, 2.98, 15.9], [-4.21, 2.98, 18.88], [2.1, 5.95, 18.88], [0.0, 5.95, 21.85], [-2.1, 2.98, 21.85], [-4.2, 2.94, 24.78], [2.24, 5.88, 24.67], [1.78, 6.6, 27.99], [-2.01, 4.21, 27.37], [-2.87, 6.83, 48.88], [-1.14, 9.28, 48.88], [-3.18, 4.42, 48.4], [-1.23, 7.5, 48.38], [0.87, 7.7, 48.13], [-0.7, 5.47, 48.13], [-6.35, 4.49, 46.78], [-4.3, 7.39, 46.77], [-2.26, 1.44, 46.6], [-0.06, 4.55, 46.6], [-4.1, 5.07, 46.61], [-4.04, 9.49, 46.44], [1.65, 5.48, 46.73], [-1.29, 3.08, 47.05], [-1.63, 7.79, 46.57], [-6.64, 6.87, 46.62], [0.81, 7.87, 45.21], [-0.81, 0.99, 45.37], [0.85, 3.33, 45.37], [-0.89, 5.46, 45.21], [-5.25, 10.35, 44.84], [-3.31, 4.51, 44.64], [-1.16, 7.45, 44.7], [-7.33, 7.35, 44.98], [-2.94, 6.94, 44.35], [-5.51, 7.8, 44.33], [-7.14, 5.49, 44.33], [-1.27, 9.3, 44.34], [-0.05, 4.43, 42.93], [-2.15, 1.46, 42.93], [-4.26, 7.41, 42.93], [-6.36, 4.44, 42.93], [2.07, 5.18, 42.93], [-2.16, 3.7, 42.93], [-4.72, 5.51, 42.93], [-3.79, 9.32, 42.93], [0.43, 1.87, 42.93], [-0.53, 7.0, 42.93], [-5.54, 7.83, 41.5], [-2.97, 7.0, 41.5], [-1.34, 9.31, 41.5], [-7.18, 5.51, 41.5], [-3.21, 4.44, 41.08], [-5.31, 10.39, 41.08], [-7.42, 7.41, 41.08], [-1.1, 7.41, 41.08], [-0.87, 1.04, 40.65], [0.77, 7.82, 40.66], [-0.86, 5.51, 40.65], [0.77, 3.36, 40.66], [-6.36, 4.43, 39.22], [-4.25, 7.41, 39.23], [-2.15, 1.46, 39.23], [-0.05, 4.44, 39.22], [-4.25, 5.18, 39.23], [-4.27, 9.65, 39.23], [1.59, 5.51, 39.22], [-1.69, 3.36, 39.23], [-1.67, 7.82, 39.23], [-6.84, 7.0, 39.23], [0.77, 7.83, 37.79], [-0.87, 1.05, 37.8], [0.77, 3.36, 37.79], [-0.86, 5.51, 37.79], [-5.31, 10.39, 37.37], [-3.2, 4.43, 37.37], [-1.1, 7.41, 37.37], [-7.41, 7.41, 37.37], [-2.97, 7.0, 36.95], [-5.54, 7.82, 36.96], [-7.18, 5.51, 36.95], [-1.34, 9.31, 36.95], [0.04, 4.34, 35.54], [-2.03, 1.43, 35.59], [-4.3, 7.42, 35.55], [-6.39, 4.46, 35.53], [2.12, 5.16, 35.48], [-2.09, 3.67, 35.58], [-4.7, 5.49, 35.54], [-3.77, 9.29, 35.52], [0.48, 1.84, 35.5], [-0.48, 6.95, 35.54], [-5.51, 7.81, 34.1], [-2.94, 6.92, 34.14], [-1.27, 9.27, 34.16], [-7.15, 5.5, 34.11], [-3.22, 4.44, 33.88], [-5.27, 10.38, 33.59], [-7.32, 7.38, 33.38], [-1.14, 7.38, 33.74], [-0.79, 0.99, 32.98], [0.85, 7.86, 33.34], [-0.73, 5.48, 33.19], [0.9, 3.33, 32.95], [-6.22, 4.4, 32.04], [-4.19, 7.33, 32.02], [-2.33, 1.52, 31.87], [-0.03, 4.58, 31.66], [-4.05, 5.06, 31.95], [-4.07, 9.54, 31.97], [1.66, 5.56, 31.49], [-1.46, 3.22, 31.56], [-1.6, 7.82, 31.93], [-6.57, 6.8, 31.81], [0.72, 7.9, 30.41], [-0.98, 5.68, 30.45], [-3.1, 4.33, 30.19], [-1.46, 7.7, 29.94], [-3.25, 7.28, 29.82], [-1.43, 9.55, 29.76]], "largest_force_eV_per_A": 0.091}, "notes_on_the_results": {"warnings": ["Ca₂Ta₂O₇'s bare levels, and so the dipole, are those of its partly filled plane, and may be far from a real surface's. So may the line-up, where the crystals hardly bond.", "The joined cell has rearranged, moving an atom of Cs in CsAu by 2.6 Å, and another search could end elsewhere.", "The crystals have begun to react or mix, and the values include that. These atoms have lost at least half of their shortest bonds to their own crystal, and are bonded to the other: 1 Cs of CsAu (from Au to O)."]}, "run_times": ["structure search with the learned potential PET-MAD and D3 (158 atoms): 525 s on 16 vCPUs (AMD EPYC).", "r²SCAN+rVV10 potentials and edges of a bulk crystal in our DFT code, 2 runs (2 to 22 atoms): 4 to 8 s each on 16 vCPUs (AMD EPYC).", "HSE06 band edges of a bulk crystal in our DFT code (2 atoms): 5 s on 16 vCPUs (AMD EPYC).", "HSE06 band edges of a bulk crystal in our DFT code (22 atoms): 15 s on 60 vCPUs (Intel Xeon).", "r²SCAN+rVV10 relaxation of a slab in our DFT code, 3 runs (48 to 158 atoms): 33 to 1,609 s each on 16 vCPUs (AMD EPYC, Intel Xeon).", "r²SCAN+rVV10 single point of a slab in our DFT code, 3 runs (48 to 158 atoms): 25 to 223 s each on 16 vCPUs (AMD EPYC)."]}